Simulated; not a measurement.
{"material": "Pnma NiSi(001) on Ia-3 In₂O₃(100)", "family": "metals on semiconductors and insulators", "design": {"substrate": "In2O3", "film": "NiSi", "fit": 1}, "method": "One abrupt interface between two stoichiometric slabs in vacuum, at 0 K, with the film strained to the substrate. Indices are on the axes of each space group's standard setting. Each crystal was relaxed beforehand in r²SCAN+rVV10 in VASP. The learned potential PET-MAD ranked its faces and endings, and with D3 chose the arrangement, and but for magnetic metals and some other magnets set the film's thinning and inner displacements and each slab's far face, which DFT holds as they are. r²SCAN+rVV10 in our DFT code (PAW, 480 eV, dipole correction) relaxed up to 6 Å on each side of the interface, and the same atoms of each slab alone, for up to three pairs of endings. The values are those of the pair with the highest work of separation less the cost of its two cuts, which is the potential's less what the bare slabs gain in DFT. That pair's bare substrate is then looked up in a table, made once beforehand, of the slabs that this library's calculations relaxed for the same cut of that face. The lowest in the same cell and on the same k-mesh is taken, unless one on another mesh, or in a smaller cell that tiles this one, is clearly lower. Any with more paired anions is passed over. The table's slab is run as it stands, in this cell and on this k-mesh, and here it's 0.41 J/m² lower than the search's own. So the work of separation, the substrate's bare levels and the dipole are that slab's. The bare film is the search's own, and may not be its lowest. The field that carries the joined cell's band edges to the interface is still fitted with the search's own slab. Band edges are those of the unstrained bulk crystals in HSE06, plus any spin–orbit shift, lined up by the atoms' potentials in each slab's middle, and followed to the interface along any field there. The spin–orbit shifts of In₂O₃ are from r²SCAN in VASP.", "check_against_measurements": {"summary": "The barriers were compared with published measurements on 249 pairs, whatever face was measured and with a pair's two barriers related by its measured gap, and were 0.45 eV off for electrons and 0.53 for holes (root mean square), with the largest misses on wide gaps. Their differences between two substrates under one metal beat predicting none, though for electrons only narrowly without the gaps of over 5 eV, but those between two metals on one substrate didn't: they were 0.44 eV off against 0.38, though 70% of those measured at 0.2 eV or more had the right sign. The works were compared with those of 62 pairs, mostly from liquid drops on ceramics or glass and then raised by 28% (the median by which the solid metals' calculated surface energies exceed their liquids' measured surface tensions), and were 0.76 J/m² too high on average, most of all on nitrides, SiC and diamond, and their differences were worse than predicting none (1.04 against 0.54 J/m²). The dipole is unchecked. Where two metals' barriers were calculated to differ by 0.65 eV or more, the measured difference was typically a third of that, so a ranking of metals is the calculation's, and may not hold in real contacts. The 25 electron barriers that were calculated at 0.6 eV or less, with 1.5 eV or more for holes, were 0.5 eV too low on average. About a fifth of the library was added after this comparison: most of its magnets, ordered alloys and semimetals, every crystal of over 24 atoms, and those with Pr, Nd or a noble gas. Eleven electron barriers with those metals, seven of them Cr's, were then 0.77 eV off, or 0.43 without Cr on BN, which was 2.2 eV too low. Three more were stopped unfinished.", "properties": {"electron barrier": {"bar": "missed, with an error in a change of substrate of 0.63 eV, against a bar of 0.40 and 1.31 for predicting no change", "least_change_taken_as_resolved": "0.65 eV"}, "hole barrier": {"bar": "missed, with an error in a change of substrate of 0.80 eV, against a bar of 0.40 and 1.71 for predicting no change", "least_change_taken_as_resolved": "0.8 eV"}}, "failed": {"a barrier's change between two metals on one substrate": "an error of 0.44 eV, against a bar of 0.40 and 0.38 for predicting no change", "work of separation": "an error in a change of 1.04 J/m², against a bar of 0.45 and 0.54 for predicting no change"}}, "known_limit": "Against measurements of liquid metals on crystals with a gap, this method's works of separation did worse than predicting no change. They are those of ideal, clean faces, and can be many times the measured ones, above all on diamond, SiC and nitrides.", "warnings": ["Only those faces of In₂O₃ that have small cells were tried, so it may have one of lower energy.", "Nothing tests how far the two crystals would react in time, or whether this interface could be grown. Other faces, endings or oxygen contents can give very different values."], "caution": "Some of these results are doubtful; see the notes after them.", "substrate": {"formula": "In2O3", "space_group": "Ia-3", "lattice_lengths_A": [10.15, 10.15, 10.15], "face": "(100)", "cells_in_the_ending": 1, "outer_planes_before_relaxing": "O, In₂ at 1.2 Å, In₂ at 1.5 Å, O₇ at 2.4 Å (the cut goes through a plane of O₈, and leaves it partly filled, with O)", "on_the_relaxed_bare_face": "each element's outermost atom lies at a depth of 0.0 Å for O and 1.2 Å for In", "hse06_gap_eV": 2.6, "r2scan_rvv10_gap_without_spin_orbit_coupling_eV": 1.61, "spin_orbit_coupling_included": true, "bare_ionisation_energy_eV": 8.23, "bare_electron_affinity_eV": 5.63}, "film": {"formula": "NiSi", "space_group": "Pnma", "lattice_lengths_A": [5.109, 3.329, 5.567], "face": "(001)", "cells_in_the_ending": 1, "outer_planes_before_relaxing": "Si, Ni at 0.6 Å, Ni at 1.3 Å, Si at 1.9 Å", "on_the_relaxed_bare_face": "each element's outermost atom lies at a depth of 0.0 Å for Si and 0.6 Å for Ni", "note": "The lattice lengths are the unstrained crystal's, and the bare levels the strained film's.", "bare_work_function_eV": 4.56}, "fit": "6 cells of NiSi(001) on 1 of In₂O₃(100), with [010] along [001], in 103.0 Å² and 280 atoms; the film is strained by +1.7% and −0.7% in the plane and −0.8% along its normal", "values": {"electron_barrier_eV": -0.21, "hole_barrier_eV": 2.82, "work_of_separation_J_per_m2": 2.14, "shortest_distance_across_A": 1.62, "interface_dipole_eV": -0.86}, "standard_errors": {"electron_barrier_eV": 0.21, "hole_barrier_eV": 0.21, "interface_dipole_eV": 0.21}, "definitions": {"electron_barrier_eV": "The substrate's conduction edge less the Fermi level.", "hole_barrier_eV": "The Fermi level less the substrate's valence edge.", "work_of_separation_J_per_m2": "The energy to part the interface into two relaxed slabs, with the film still strained.", "shortest_distance_across_A": "The shortest distance between an atom of the substrate and one of the film.", "interface_dipole_eV": "How far joining raises the film's levels against the substrate's, from where a common vacuum level puts them.", "standard_errors": "Rough allowances for tied endings, a field in a slab, charge in r²SCAN's bands or a semimetal's gap on the k-mesh. They aren't statistical, and leave out the method's own error."}, "search": ["the learned potential PET-MAD, with D3's dispersion, relaxed 48 placings of 2 pairs of endings, and has a work of separation of 2.60 J/m² for this one, against its own bare slabs", "In₂O₃ ends, before relaxing and in one cell of its face, in O, In₂ at 1.2 Å, In₂ at 1.5 Å, O₇ at 2.4 Å (the cut goes through a plane of O₈, and leaves it partly filled, with O)", "NiSi ends, before relaxing and in one cell of its face, in Si, Ni at 0.6 Å, Ni at 1.3 Å, Si at 1.9 Å"], "other_endings": ["with In₂O₃ ending in O₂, In₂ at 1.2 Å, In₂ at 1.5 Å, O₆ at 2.3 Å (the cut goes through a plane of O₈, and leaves it partly filled, with O₂), the search's own cells rank 0.68 J/m² behind in the same DFT, and that pair was taken no further"], "bonding": "shortest distance across 1.62 Å (Si–O, the film's atom first); contacts within 1.17 times their covalent radii and 0.7 Å of both atoms' shortest: Si–O 3.9 per nm² at 1.62–1.68 Å, Ni–In 6.8 per nm² at 2.45–2.99 Å, Si–In 2.9 per nm² at 2.58–2.90 Å", "structure": {"cell_A": [[10.15, 0.0, 0.0], [0.0, 10.15, 0.0], [0.0, 0.0, 48.0]], "symbols": "O In In In In O O O O O O O O O O O In In In In In In In In O O O O O O O O O O O O In In In In In In In In O O O O O O O O O O O O In In In In In In In In O O O O O O O O O O O O In In In In In In In In O O O O O O O O O O O O In In In In In In In In O O O O O O O O O O O O In In In In In In In In O O O O O O O O O O O O In In In In In In In In O O O O O O O O O O O In In In In O Si Ni Ni Si Si Ni Ni Si Si Ni Ni Si Si Ni Ni Si Si Ni Ni Si Si Ni Ni Si Si Ni Ni Si Si Ni Ni Si Si Ni Ni Si Si Ni Ni Si Si Ni Ni Si Si Ni Ni Si Si Ni Ni Si Si Ni Ni Si Si Ni Ni Si Si Ni Ni Si Si Ni Ni Si Si Ni Ni Si Si Ni Ni Si Si Ni Ni Si Si Ni Ni Si Si Ni Ni Si Si Ni Ni Si Si Ni Ni Si Si Ni Ni Si Si Ni Ni Si Si Ni Ni Si Si Ni Ni Si Si Ni Ni Si Si Ni Ni Si", "substrate_atoms": 160, "positions_from_the_learned_potential_A": [[9.06, 6.18, 6.58], [4.91, 7.55, 8.11], [9.81, 7.58, 7.79], [2.46, 0.05, 8.32], [8.01, 5.12, 8.0], [1.59, 8.31, 8.23], [9.25, 3.57, 8.8], [6.76, 7.0, 8.34], [3.76, 1.6, 8.69], [3.71, 6.11, 8.89], [8.89, 9.05, 8.88], [6.85, 0.97, 8.88], [6.5, 4.15, 9.07], [1.1, 1.17, 9.33], [9.12, 6.37, 9.46], [4.01, 9.01, 9.19], [7.69, 7.78, 10.18], [7.72, 2.53, 9.91], [2.57, 2.4, 10.25], [2.56, 7.49, 10.13], [5.23, 0.53, 10.02], [10.04, 4.73, 10.33], [10.08, 9.92, 10.3], [5.19, 5.23, 10.22], [9.01, 1.28, 11.19], [3.97, 3.8, 11.12], [6.16, 8.99, 11.1], [1.17, 6.22, 11.14], [3.58, 1.02, 11.5], [1.59, 8.98, 11.39], [6.66, 6.25, 11.44], [8.54, 3.94, 11.56], [3.91, 6.59, 11.59], [6.3, 1.67, 11.56], [8.94, 8.68, 11.72], [1.24, 3.5, 11.49], [2.58, 5.07, 12.37], [7.54, 0.09, 12.36], [9.78, 2.54, 12.72], [0.34, 7.61, 12.7], [5.43, 7.64, 12.67], [4.77, 2.49, 12.72], [7.59, 5.09, 13.04], [2.55, 10.12, 13.03], [6.28, 3.51, 13.8], [3.87, 8.58, 13.8], [1.2, 1.57, 13.8], [8.95, 6.64, 13.8], [6.64, 9.04, 13.89], [8.58, 1.11, 13.89], [3.51, 3.96, 13.89], [1.57, 6.19, 13.89], [1.11, 8.95, 14.26], [6.19, 6.28, 14.26], [3.96, 1.2, 14.26], [9.04, 3.87, 14.26], [2.54, 2.54, 15.23], [2.54, 7.61, 15.23], [7.61, 7.61, 15.23], [7.61, 2.54, 15.23], [0.0, 5.42, 15.23], [5.08, 9.81, 15.23], [5.08, 4.73, 15.23], [0.0, 0.34, 15.23], [3.96, 6.28, 16.2], [9.04, 8.95, 16.2], [1.11, 3.87, 16.2], [6.19, 1.2, 16.2], [8.58, 6.19, 16.56], [6.64, 3.96, 16.56], [1.57, 1.11, 16.56], [3.51, 9.04, 16.56], [8.95, 1.57, 16.65], [1.2, 6.64, 16.65], [3.87, 3.51, 16.65], [6.28, 8.58, 16.65], [7.61, 0.0, 17.42], [2.54, 5.08, 17.42], [4.73, 7.61, 17.76], [5.42, 2.54, 17.76], [0.34, 2.54, 17.76], [9.81, 7.61, 17.76], [2.54, 0.0, 18.11], [7.61, 5.08, 18.11], [1.2, 8.58, 18.88], [8.95, 3.51, 18.88], [6.28, 6.64, 18.88], [3.87, 1.57, 18.88], [1.57, 3.96, 18.97], [3.51, 6.19, 18.97], [8.58, 9.04, 18.97], [6.64, 1.11, 18.97], [6.19, 3.87, 19.33], [1.11, 1.2, 19.33], [9.04, 6.28, 19.33], [3.96, 8.95, 19.33], [7.61, 7.61, 20.3], [7.61, 2.54, 20.3], [2.54, 2.54, 20.3], [2.54, 7.61, 20.3], [5.08, 0.34, 20.3], [0.0, 4.73, 20.3], [0.0, 9.81, 20.3], [5.08, 5.42, 20.3], [9.04, 1.2, 21.27], [3.96, 3.87, 21.27], [6.19, 8.95, 21.27], [1.11, 6.28, 21.27], [3.51, 1.11, 21.64], [1.57, 9.04, 21.64], [6.64, 6.19, 21.64], [8.58, 3.96, 21.64], [3.87, 6.64, 21.73], [6.28, 1.57, 21.73], [8.95, 8.58, 21.73], [1.2, 3.51, 21.73], [2.52, 5.1, 22.48], [7.6, 0.01, 22.44], [9.82, 2.54, 22.8], [0.34, 7.6, 22.85], [5.38, 7.63, 22.82], [4.76, 2.54, 22.81], [7.65, 5.11, 23.17], [2.58, 10.09, 23.16], [6.29, 3.55, 24.07], [3.84, 8.54, 24.05], [1.19, 1.5, 23.94], [8.95, 6.66, 24.14], [6.57, 9.1, 23.96], [8.58, 1.11, 23.98], [3.54, 3.97, 23.94], [1.54, 6.18, 24.06], [1.13, 8.93, 24.4], [6.24, 6.3, 24.4], [4.0, 1.15, 24.4], [9.07, 3.9, 24.39], [2.55, 2.53, 25.17], [2.45, 7.63, 25.5], [7.55, 7.77, 25.28], [7.68, 2.54, 25.29], [0.02, 5.42, 25.46], [5.03, 9.74, 25.42], [5.04, 4.83, 25.31], [10.12, 0.27, 25.29], [3.91, 6.3, 26.23], [8.99, 8.95, 26.25], [1.25, 3.83, 26.21], [6.26, 1.26, 26.28], [6.27, 4.16, 27.2], [1.66, 1.08, 26.82], [3.27, 9.23, 26.84], [9.02, 1.62, 26.64], [1.14, 6.59, 26.95], [3.84, 3.46, 26.54], [6.25, 8.61, 26.72], [7.65, 10.06, 27.39], [2.64, 5.11, 27.31], [5.09, 2.3, 27.69], [0.25, 2.71, 27.69], [9.04, 4.71, 27.21], [2.57, 2.19, 41.42], [4.26, 3.65, 41.08], [4.26, 6.23, 40.42], [2.57, 4.7, 39.99], [4.26, 2.86, 38.91], [2.57, 1.29, 38.41], [2.57, 3.85, 37.74], [4.26, 5.43, 37.18], [2.57, 2.17, 36.24], [4.26, 3.76, 35.67], [4.26, 6.3, 34.99], [2.57, 4.71, 34.43], [4.27, 2.92, 33.48], [2.56, 1.37, 32.96], [2.54, 3.9, 32.21], [4.34, 5.35, 31.71], [2.57, 2.24, 30.73], [4.53, 3.64, 30.1], [4.37, 6.06, 29.51], [2.56, 4.67, 29.87], [2.57, 7.26, 41.42], [4.26, 8.72, 41.08], [4.26, 1.16, 40.42], [2.57, 9.77, 39.99], [4.26, 7.94, 38.91], [2.57, 6.37, 38.41], [2.57, 8.93, 37.74], [4.26, 0.36, 37.18], [2.57, 7.25, 36.24], [4.26, 8.83, 35.67], [4.26, 1.22, 34.99], [2.57, 9.78, 34.43], [4.24, 7.95, 33.5], [2.54, 6.35, 32.88], [2.57, 8.86, 32.28], [4.17, 0.34, 31.69], [2.61, 7.13, 30.69], [3.96, 8.81, 30.16], [3.98, 1.07, 29.48], [2.64, 0.19, 27.83], [9.34, 2.19, 41.42], [0.88, 3.65, 41.08], [0.88, 6.23, 40.42], [9.34, 4.7, 39.99], [0.88, 2.86, 38.91], [9.34, 1.29, 38.41], [9.34, 3.85, 37.74], [0.88, 5.43, 37.18], [9.34, 2.17, 36.24], [0.88, 3.76, 35.67], [0.88, 6.3, 34.99], [9.34, 4.71, 34.43], [0.86, 2.91, 33.5], [9.39, 1.3, 32.95], [9.33, 3.82, 32.25], [0.78, 5.42, 31.57], [9.34, 2.06, 30.73], [0.52, 3.72, 30.0], [0.92, 6.22, 29.34], [9.1, 5.03, 28.8], [9.34, 7.26, 41.42], [0.88, 8.72, 41.08], [0.88, 1.16, 40.42], [9.34, 9.77, 39.99], [0.88, 7.94, 38.91], [9.34, 6.37, 38.41], [9.34, 8.93, 37.74], [0.88, 0.36, 37.18], [9.34, 7.25, 36.24], [0.88, 8.83, 35.67], [0.88, 1.22, 34.99], [9.34, 9.78, 34.43], [0.89, 7.95, 33.5], [9.35, 6.39, 32.85], [9.41, 8.89, 32.21], [0.96, 0.29, 31.72], [9.43, 7.31, 30.47], [1.2, 8.79, 30.11], [1.07, 1.1, 29.6], [9.47, 9.78, 29.62], [5.95, 2.19, 41.42], [7.65, 3.65, 41.08], [7.65, 6.23, 40.42], [5.96, 4.7, 39.99], [7.65, 2.86, 38.91], [5.95, 1.29, 38.41], [5.95, 3.85, 37.74], [7.65, 5.43, 37.18], [5.95, 2.17, 36.24], [7.64, 3.76, 35.67], [7.64, 6.3, 34.99], [5.95, 4.71, 34.43], [7.66, 2.88, 33.48], [5.91, 1.31, 32.94], [5.99, 3.81, 32.25], [7.65, 5.4, 31.7], [5.99, 2.07, 30.73], [7.71, 3.71, 30.18], [7.47, 6.32, 29.65], [6.17, 4.73, 28.74], [5.95, 7.26, 41.42], [7.65, 8.72, 41.08], [7.65, 1.16, 40.42], [5.96, 9.77, 39.99], [7.65, 7.94, 38.91], [5.95, 6.37, 38.41], [5.95, 8.93, 37.74], [7.65, 0.36, 37.18], [5.95, 7.25, 36.24], [7.64, 8.83, 35.67], [7.64, 1.22, 34.99], [5.95, 9.78, 34.43], [7.66, 7.97, 33.44], [5.96, 6.4, 32.9], [5.88, 8.94, 32.27], [7.65, 0.28, 31.87], [5.75, 7.38, 30.64], [7.62, 8.72, 30.37], [7.64, 0.99, 29.69], [5.8, 9.82, 29.57]], "relaxed_positions_A": [[9.06, 6.18, 6.58], [4.91, 7.55, 8.11], [9.81, 7.58, 7.79], [2.46, 0.05, 8.32], [8.01, 5.12, 8.0], [1.59, 8.31, 8.23], [9.25, 3.57, 8.8], [6.76, 7.0, 8.34], [3.76, 1.6, 8.69], [3.71, 6.11, 8.89], [8.89, 9.05, 8.88], [6.85, 0.97, 8.88], [6.5, 4.15, 9.07], [1.1, 1.17, 9.33], [9.12, 6.37, 9.46], [4.01, 9.01, 9.19], [7.69, 7.78, 10.18], [7.72, 2.53, 9.91], [2.57, 2.4, 10.25], [2.56, 7.49, 10.13], [5.23, 0.53, 10.02], [10.04, 4.73, 10.33], [10.08, 9.92, 10.3], [5.19, 5.23, 10.22], [9.01, 1.28, 11.19], [3.97, 3.8, 11.12], [6.16, 8.99, 11.1], [1.17, 6.22, 11.14], [3.58, 1.02, 11.5], [1.59, 8.98, 11.39], [6.66, 6.25, 11.44], [8.54, 3.94, 11.56], [3.91, 6.59, 11.59], [6.3, 1.67, 11.56], [8.94, 8.68, 11.72], [1.24, 3.5, 11.49], [2.58, 5.07, 12.37], [7.54, 0.09, 12.36], [9.78, 2.54, 12.72], [0.34, 7.61, 12.7], [5.43, 7.64, 12.67], [4.77, 2.49, 12.72], [7.59, 5.09, 13.04], [2.55, 10.12, 13.03], [6.28, 3.51, 13.8], [3.87, 8.58, 13.8], [1.2, 1.57, 13.8], [8.95, 6.64, 13.8], [6.64, 9.04, 13.89], [8.58, 1.11, 13.89], [3.51, 3.96, 13.89], [1.57, 6.19, 13.89], [1.11, 8.95, 14.26], [6.19, 6.28, 14.26], [3.96, 1.2, 14.26], [9.04, 3.87, 14.26], [2.54, 2.54, 15.23], [2.54, 7.61, 15.23], [7.61, 7.61, 15.23], [7.61, 2.54, 15.23], [0.0, 5.42, 15.23], [5.08, 9.81, 15.23], [5.08, 4.73, 15.23], [0.0, 0.34, 15.23], [3.96, 6.28, 16.2], [9.04, 8.95, 16.2], [1.11, 3.87, 16.2], [6.19, 1.2, 16.2], [8.58, 6.19, 16.56], [6.64, 3.96, 16.56], [1.57, 1.11, 16.56], [3.51, 9.04, 16.56], [8.95, 1.57, 16.65], [1.2, 6.64, 16.65], [3.87, 3.51, 16.65], [6.28, 8.58, 16.65], [7.61, 0.0, 17.42], [2.54, 5.08, 17.42], [4.73, 7.61, 17.76], [5.42, 2.54, 17.76], [0.34, 2.54, 17.76], [9.81, 7.61, 17.76], [2.54, 0.0, 18.11], [7.61, 5.08, 18.11], [1.2, 8.58, 18.88], [8.95, 3.51, 18.88], [6.28, 6.64, 18.88], [3.87, 1.57, 18.88], [1.57, 3.96, 18.97], [3.51, 6.19, 18.97], [8.58, 9.04, 18.97], [6.64, 1.11, 18.97], [6.19, 3.87, 19.33], [1.11, 1.2, 19.33], [9.04, 6.28, 19.33], [3.96, 8.95, 19.33], [7.61, 7.61, 20.3], [7.61, 2.54, 20.3], [2.54, 2.54, 20.3], [2.54, 7.61, 20.3], [5.08, 0.34, 20.3], [0.0, 4.73, 20.3], [0.0, 9.81, 20.3], [5.08, 5.42, 20.3], [9.04, 1.2, 21.27], [3.96, 3.87, 21.27], [6.19, 8.95, 21.27], [1.11, 6.28, 21.27], [3.51, 1.11, 21.64], [1.57, 9.04, 21.64], [6.64, 6.19, 21.64], [8.58, 3.96, 21.64], [3.87, 6.64, 21.73], [6.28, 1.57, 21.73], [8.95, 8.58, 21.73], [1.2, 3.51, 21.73], [2.52, 5.1, 22.49], [7.6, 0.01, 22.47], [9.81, 2.55, 22.81], [0.33, 7.6, 22.87], [5.38, 7.63, 22.84], [4.76, 2.54, 22.83], [7.65, 5.13, 23.19], [2.58, 10.1, 23.16], [6.29, 3.57, 24.05], [3.85, 8.55, 24.04], [1.19, 1.52, 23.91], [8.94, 6.68, 24.14], [6.57, 9.1, 23.98], [8.57, 1.14, 23.97], [3.55, 3.97, 23.93], [1.52, 6.19, 24.04], [1.12, 8.95, 24.38], [6.24, 6.31, 24.41], [3.99, 1.16, 24.39], [9.07, 3.93, 24.38], [2.53, 2.55, 25.18], [2.45, 7.65, 25.5], [7.53, 7.77, 25.34], [7.67, 2.59, 25.31], [0.02, 5.44, 25.48], [5.02, 9.76, 25.44], [5.04, 4.82, 25.34], [10.13, 0.3, 25.28], [3.9, 6.3, 26.2], [8.97, 9.0, 26.24], [1.23, 3.84, 26.22], [6.24, 1.31, 26.25], [6.27, 4.17, 27.21], [1.66, 1.1, 26.73], [3.25, 9.26, 26.81], [9.04, 1.66, 26.6], [1.14, 6.64, 26.86], [3.84, 3.46, 26.54], [6.25, 8.67, 26.76], [7.67, 10.17, 27.37], [2.62, 5.14, 27.34], [5.07, 2.3, 27.72], [0.3, 2.67, 27.73], [9.02, 4.79, 27.24], [2.58, 2.13, 41.5], [4.27, 3.59, 41.15], [4.27, 6.18, 40.5], [2.58, 4.64, 40.06], [4.27, 2.8, 38.99], [2.58, 1.24, 38.49], [2.58, 3.8, 37.82], [4.27, 5.38, 37.26], [2.58, 2.11, 36.31], [4.27, 3.7, 35.75], [4.27, 6.24, 35.07], [2.58, 4.65, 34.5], [4.28, 2.86, 33.54], [2.59, 1.29, 33.02], [2.56, 3.83, 32.27], [4.34, 5.3, 31.74], [2.58, 2.17, 30.8], [4.52, 3.62, 30.13], [4.42, 6.04, 29.56], [2.58, 4.67, 29.87], [2.58, 7.2, 41.5], [4.27, 8.67, 41.15], [4.27, 1.1, 40.5], [2.58, 9.71, 40.06], [4.27, 7.88, 38.99], [2.58, 6.31, 38.49], [2.58, 8.87, 37.82], [4.27, 0.3, 37.26], [2.58, 7.19, 36.31], [4.27, 8.78, 35.75], [4.27, 1.16, 35.07], [2.58, 9.73, 34.5], [4.26, 7.9, 33.56], [2.57, 6.29, 32.96], [2.57, 8.81, 32.34], [4.2, 0.27, 31.72], [2.63, 7.07, 30.75], [3.98, 8.75, 30.2], [3.96, 1.02, 29.49], [2.62, 0.24, 27.8], [9.35, 2.13, 41.5], [0.89, 3.59, 41.15], [0.89, 6.18, 40.5], [9.35, 4.64, 40.06], [0.89, 2.8, 38.99], [9.35, 1.24, 38.49], [9.35, 3.8, 37.82], [0.89, 5.38, 37.26], [9.35, 2.11, 36.31], [0.89, 3.7, 35.75], [0.89, 6.24, 35.07], [9.35, 4.65, 34.5], [0.88, 2.85, 33.55], [9.38, 1.24, 33.01], [9.34, 3.77, 32.3], [0.82, 5.36, 31.67], [9.35, 2.03, 30.75], [0.53, 3.71, 30.04], [0.89, 6.19, 29.5], [9.14, 5.02, 28.83], [9.35, 7.2, 41.5], [0.89, 8.67, 41.15], [0.89, 1.1, 40.5], [9.35, 9.71, 40.06], [0.89, 7.88, 38.99], [9.35, 6.31, 38.49], [9.35, 8.87, 37.82], [0.89, 0.3, 37.26], [9.35, 7.19, 36.31], [0.89, 8.78, 35.75], [0.89, 1.16, 35.07], [9.35, 9.73, 34.5], [0.89, 7.9, 33.55], [9.35, 6.33, 32.94], [9.39, 8.84, 32.3], [0.95, 0.25, 31.77], [9.4, 7.29, 30.55], [1.17, 8.72, 30.18], [1.11, 1.03, 29.62], [9.48, 9.76, 29.59], [5.96, 2.13, 41.5], [7.66, 3.59, 41.15], [7.66, 6.18, 40.5], [5.96, 4.64, 40.06], [7.66, 2.8, 38.99], [5.96, 1.24, 38.49], [5.96, 3.8, 37.82], [7.66, 5.38, 37.26], [5.96, 2.11, 36.31], [7.65, 3.7, 35.75], [7.65, 6.24, 35.07], [5.96, 4.65, 34.5], [7.67, 2.83, 33.54], [5.91, 1.24, 32.98], [6.01, 3.76, 32.31], [7.66, 5.34, 31.77], [6.01, 2.06, 30.74], [7.74, 3.72, 30.2], [7.48, 6.28, 29.72], [6.18, 4.7, 28.77], [5.96, 7.2, 41.5], [7.66, 8.67, 41.15], [7.66, 1.1, 40.5], [5.96, 9.71, 40.06], [7.66, 7.88, 38.99], [5.96, 6.31, 38.49], [5.96, 8.87, 37.82], [7.66, 0.3, 37.26], [5.96, 7.19, 36.31], [7.65, 8.78, 35.75], [7.65, 1.16, 35.07], [5.96, 9.73, 34.5], [7.67, 7.92, 33.52], [5.96, 6.34, 32.97], [5.92, 8.88, 32.36], [7.65, 0.25, 31.89], [5.77, 7.39, 30.68], [7.62, 8.7, 30.38], [7.64, 0.94, 29.72], [5.78, 9.78, 29.48]], "largest_force_eV_per_A": 0.042}, "notes_on_the_results": {"warnings": ["Alone, the slab of In₂O₃ has states deep in its gap, as a face that isn't fully reconstructed does. Its bare levels, the dipole and the work may therefore be far from a real surface's, and so may the line-up where the crystals hardly bond.", "The Fermi level has reached r²SCAN's own conduction band, whose carriers hold it back, so the barriers are less sure. The edges are read just behind the relaxed atoms.", "A negative barrier's size isn't reliable, since the edges were corrected after the charge had settled, and the k-mesh misses the band's extremum. It means that there is little or no barrier, and that the other is about the gap.", "The joined cell has rearranged, moving an atom of O in In₂O₃ by 3.4 Å and an atom of Si in NiSi by 1.4 Å, and another search could end elsewhere.", "The crystals have begun to react or mix, and the values include that. These atoms have lost at least half of their shortest bonds to their own crystal, and are bonded to the other: 1 Si of NiSi (from Ni to O).", "Alone, the slab of In₂O₃ has rearranged, moving an atom of O by 2.9 Å. Its bare levels are that slab's, and the work is measured against it.", "The method joins the film to the table's slab again only where under 0.5 J/m² of work is left, so this joined cell is the search's own, and may not be the lowest. A lower one would have a higher work, and could have another line-up and dipole.", "The comparison with measurements had each search's own bare slabs and joined cell, so it doesn't test a work that is found this way."]}, "run_times": ["structure search with the learned potential PET-MAD and D3 (280 atoms): 1,263 s on 16 vCPUs (AMD EPYC).", "r²SCAN+rVV10 potentials and edges of a bulk crystal in our DFT code (40 atoms): 42 s on 16 vCPUs (Intel Xeon).", "HSE06 band edges of a bulk crystal in our DFT code (40 atoms): 15 s on 60 vCPUs (AMD EPYC).", "r²SCAN+rVV10 relaxation of a slab in our DFT code, 5 runs (120 to 280 atoms): 215 to 2,352 s each on 16 vCPUs (AMD EPYC, Intel Xeon).", "r²SCAN+rVV10 single point of a slab in our DFT code, 2 runs (280 atoms): 512 to 1,041 s each on 60 vCPUs (AMD EPYC, Intel Xeon).", "r²SCAN+rVV10 single point of a slab in our DFT code, 3 runs (120 to 160 atoms): 237 to 242 s each on 16 vCPUs (AMD EPYC, Intel Xeon).", "r²SCAN+rVV10 single point of the table's slab in our DFT code (160 atoms): 214 s on 16 vCPUs (AMD EPYC).", "HSE06 band edges of In₂O₃, at listed points and over the zone, in our DFT code (40 atoms): 23 s on 16 vCPUs (Intel Xeon)."]}